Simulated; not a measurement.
{"reaction": "Cu(acac) + H2 → CuH2(acac)", "what": "Oxidative addition in the gas: the metal inserts into the H–H bond of H2.", "abbreviations": {"acac": "acetylacetonate, C5H7O2"}, "about": "One reaction of two uncharged molecules in the gas. The first is a precursor for atomic layer or chemical vapour deposition, a fragment of one or the product of its earlier exchanges, and the other a co-reactant, etchant, by-product or radical that it may meet. Such reactions run where doses overlap, and are only analogues of those on a surface. The reaction was listed by rule, so the same pair may react faster in another way, and its molecules may never have been made. Each is taken as a monomer, though some, such as BH3 and many of Al's, dimerise. Formulas show which atoms are joined, and no multiple bonds.", "method": {"program": "PySCF 2.15.1, in Gaussian basis sets with density fitting. Elements beyond Kr have scalar-relativistic core potentials, and lighter ones no relativity.", "search": "The learned potential OrbMol-v2 searched each molecule's shapes, conformers and spins. It sought the path from random guesses with the bonds half made, and by drawing the free molecules together, and followed each saddle down on both sides. Isomers of one complex are taken to interconvert freely.", "structures": "The lowest few forms of each molecule and the lowest path's saddles were relaxed in ωB97X-D3(BJ), in def2-TZVP with def2-SVP on C and H. So were that path's intermediates, and the reactants' complex and the deepest one where the potential binds them by over 34 kJ/mol, in one whole spin. That functional also gave the harmonic vibrations (by finite differences), the dipoles, the Mayer bond orders and the Hirshfeld charges, whose free atoms are spherical, spin-restricted Hartree–Fock ones.", "energies": "Single points on those structures in def2-TZVPD, with no counterpoise correction. ωB97M-V is the main method, and each molecule has the spin that is lowest in it. Open shells are unrestricted, and so is a singlet saddle, pair's complex or molecule with a partly filled d shell, where ωB97X-D3(BJ) finds that lower. Those states were tested for stability only in that functional, from which the others start. The d⁰ molecules of Cr, Ru and Os were tested too, unless a doubt says otherwise, but are taken as open shells only where all four functionals prefer that by 8 kJ/mol or more, since exact exchange favours it. Other singlet molecules are restricted and untested. r²SCAN has no exact exchange, and usually puts barriers too low. Spin–orbit coupling is left out, but for the levels of free O, OH and halogen atoms, which are from separate first-order PBE0 runs in our DFT code.", "thermal_terms": "Ideal gases at 1 bar, of rigid rotors with unscaled harmonic vibrations, each in one conformer. The entropy of modes under about 100 cm⁻¹ is damped by Grimme's formula. All the methods share these terms."}, "known_errors": ["Against measurements on small molecules, ωB97M-V missed three of our five marks. Its reaction enthalpies are off by 7 kJ/mol on average (8%) in 27 cases with no transition metal, which passed, and by 20 (24%) in 14 with one, which missed. Its 16 rates of abstraction are off threefold on average, which passed. Its 12 other rates are off twentyfold, and their changes between like cases by 106%, which missed. The worst are its only two of transition metals: Ti(NMe2)4 with NH3 is ten million times too slow, for no known reason, and Fe(CO)4 with H2, which changes spin, 20,000 times too fast. Its 20 activation energies are off by 7 kJ/mol (42%), which missed. In that order CCSD(T), which lacks that Ti case, is off by 6%, 16%, elevenfold, eightfold and 21%. Four more cases have no calculated rate. Nearly all the rates are of silanes and germanes, and none is of Mo, W, Ru, Rh or Ir, nor of an exchange between centres, a silylation, an addition to an oxo or a transfer of O.", "In 47 random cases with a rate, most of them small, a separate search from other random starts gave one over ten times higher in 1 (2%), by 300,000 times, and over ten times lower in 2.", "DFT refines only the potential's lowest saddle for a stage, unless that fails. "], "caution": "Some of these results are doubtful; see the notes after them.", "molecules": {"Cu(acac)": {"spin": "singlet", "charges_e": ["Cu +0.41"], "dipole_D": 0.51, "symmetry_number": 2}, "H2": {"spin": "singlet", "reacting_bonds": ["H–H 0.76 Å, order 1.00"], "dipole_D": 0.0, "symmetry_number": 2}, "CuH2(acac)": {"spin": "triplet", "reacting_bonds": ["Cu–H 1.59 Å, order 0.69", "Cu–H 1.63 Å, order 0.62"], "charges_e": ["Cu +0.53"], "dipole_D": 4.18, "symmetry_number": 1}}, "the_parted_bond_in_the_product": "H–H 2.03 Å, order 0.04", "reaction_enthalpy_at_298_K_kJ_mol": {"ωB97M-V": 254.5, "PW6B95-D3(BJ)": 244.3, "PBE0-D3(BJ)": 223.1, "r²SCAN-D4": 174.0, "range": "80.5 kJ/mol, 36% of their mean size", "signs": "agree"}, "of_which_zero_point_kJ_mol": 0.0, "reaction_entropy_at_298_K_J_mol_K": -92.1, "ωB97M-V_reaction_free_energy_at_1_bar_kJ_mol": {"100 °C": 289.2, "200 °C": 298.8, "300 °C": 308.3, "400 °C": 317.8}, "paths": [{"whole_spin": "singlet", "tries": 264, "path": "None was found, which doesn't show that the reaction is slow."}, {"whole_spin": "triplet", "tries": 160, "path": "The lowest found, which DFT didn't confirm whole, so it has no rate. A lower one may exist.", "stages": [{"no_saddle_in_DFT": "The potential has one between the reactants' complex and an intermediate with both the old and the new bonds. DFT converged no saddle from it.", "electronic_energy_of_the_potentials_saddle_over_the_free_reactants_kJ_mol": {"ωB97M-V": 292.3, "PW6B95-D3(BJ)": 242.5, "PBE0-D3(BJ)": 227.6, "r²SCAN-D4": 194.8, "range": "97.5 kJ/mol, 41% of their mean size", "signs": "agree"}}, {"no_saddle_in_DFT": "The potential has one between an intermediate with both the old and the new bonds and the product. DFT converged no saddle from it.", "electronic_energy_of_the_potentials_saddle_over_the_free_reactants_kJ_mol": {"ωB97M-V": 368.3, "PW6B95-D3(BJ)": 304.3, "PBE0-D3(BJ)": 279.7, "r²SCAN-D4": 228.7, "range": "139.6 kJ/mol, 47% of their mean size", "signs": "agree"}}]}], "doubts": ["Some of these results are doubtful; see the notes after them."], "notes_on_the_results": {"caution": ["No singlet minimum was found for CuH2(acac). In ωB97X-D3(BJ) every such start rearranged, the best to a form at least 326 kJ/mol lower, in which a new H–H bond has formed. So the values below are for a high-lying triplet, and not for what the pair would really form."], "doubts": ["In ωB97X-D3(BJ) CuH2(acac) has a singlet form at least 326 kJ/mol lower, in which a new H–H bond has formed, so it may not last."]}, "run_times": ["search over shapes, conformers and spins, with the learned potential OrbMol-v2, 3 runs (2 to 17 atoms): 12 to 72 s each on 4 vCPUs (AMD EPYC, Intel Xeon).", "ωB97X-D3(BJ) relaxations and vibrations, and single points in four functionals, in PySCF, 2 runs (15 to 17 atoms): 733 to 1,476 s each on 8 vCPUs (AMD EPYC).", "ωB97X-D3(BJ) relaxations and vibrations, and single points in four functionals, in PySCF (2 atoms): 8 s on 4 vCPUs (AMD EPYC).", "search for a reaction's path, with the learned potential OrbMol-v2, 4 runs (17 atoms): 345 to 1,097 s each on 16 vCPUs (AMD EPYC, Intel Xeon).", "ωB97X-D3(BJ) saddle search and vibrations, and single points in four functionals, in PySCF, 2 runs (17 atoms): 10,088 to 11,131 s each on 8 vCPUs (AMD EPYC)."]}